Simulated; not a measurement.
{"formula": "Gd2P3N7", "space_group": "P-42_1m", "property": "band gap", "method": {"name": "HSE06, without phonons or spin–orbit coupling", "program": "dft", "known_error": "In our tests on crystals other than halides to which it gave 4 to 6 eV, HSE06 missed 14 measured band gaps by 0.4 eV on average, nearly always too narrow, and 28 edges of absorption by as much, either way."}, "notes": ["HSE06's band edges were sought on its k-mesh, at points where the ground state's bands lie at or near their edges, and where its own levels pointed to a narrower gap. So a place that symmetry doesn't fix is usually taken from those bands, and is only rough.", "HSE06 with spin–orbit coupling isn't set up here for magnets.", "Coordinates of k are in the reciprocal axes of the conventional cell.", "The remaining notes are on the crystal's structure and ground state.", "r²SCAN can choose the wrong magnetic order, or give one to a crystal that really has none."], "caution": "The crystal's structure or ground state is in some doubt; see the notes after the results.", "values": {"band_gap_eV": 4.44, "gap_type": "indirect", "valence_top_at": "A", "conduction_bottom_at": "Γ", "least_direct_gap_eV": 4.96, "least_direct_gap_at": "near k = (0.33, 0.33, 0.5)", "band_gap_with_spin_orbit_eV": null}, "structure": {"cell": {"a": 7.401, "c": 5.074}, "sites": [["Gd", "4e", 0.1617, 0.6617, 0.4904], ["P", "2a", 0, 0, 0], ["P", "4e", 0.3583, 0.8583, 0.0315], ["N", "2c", 0, 0.5, 0.8312], ["N", "4e", 0.3582, 0.8582, 0.7219], ["N", "8f", 0.0822, 0.1645, 0.8156]], "relaxed_in": "r²SCAN", "starting_structure": "a guess, made by putting other elements into another crystal's structure, and relaxing or resizing it with learned potentials"}, "ground_state": {"method": "r²SCAN", "program": "dft", "energy_above_hull_meV_per_atom": 0, "band_gap_eV": 3.57, "magnetic_order": "antiferromagnetic", "kind_of_order_is_decided_in_this_method": false}, "notes_on_the_results": {"notes": ["The remaining notes are on the crystal's structure and ground state.", "The magnetic order is undecided, since the lowest states are too close to rank with confidence.", "The gap depends on the order: in r²SCAN and on the same k-points, another state, with a net moment of 7.0 μB per formula unit, has a gap that is 0.09 eV narrower."]}, "run_times": {"this_property": ["HSE06 single point with band energies (24 atoms, 36 k-points, bands at 5 k-points, spin-polarised): 81 s on 16 vCPUs (Intel Xeon)."]}}